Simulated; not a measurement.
{"material": "Fm-3m Ir(111) on P6₃mc CdS(10-10)", "family": "metals on semiconductors and insulators", "design": {"substrate": "CdS", "film": "Ir", "fit": 1}, "method": "One abrupt interface between two stoichiometric slabs in vacuum, at 0 K, with the film strained to the substrate. Indices are on the axes of each space group's standard setting. Each crystal was relaxed beforehand in r²SCAN+rVV10 in VASP. The learned potential PET-MAD ranked its faces and endings, and with D3 chose the arrangement, and but for magnetic metals and some other magnets set the film's thinning and inner displacements and each slab's far face, which DFT holds as they are. r²SCAN+rVV10 in our DFT code (PAW, 480 eV, dipole correction) relaxed up to 6 Å on each side of the interface, and the same atoms of each slab alone, for up to three pairs of endings. The values are those of the pair with the highest work of separation less the cost of its two cuts, which is the potential's less what the bare slabs gain in DFT. Band edges are those of the unstrained bulk crystals in HSE06, plus any spin–orbit shift from r²SCAN in VASP, lined up by the atoms' potentials in each slab's middle, and followed to the interface along any field there.", "check_against_measurements": {"summary": "The barriers were compared with published measurements on 249 pairs, whatever face was measured and with a pair's two barriers related by its measured gap, and were 0.45 eV off for electrons and 0.53 for holes (root mean square), with the largest misses on wide gaps. Their differences between two substrates under one metal beat predicting none, though for electrons only narrowly without the gaps of over 5 eV, but those between two metals on one substrate didn't: they were 0.44 eV off against 0.38, though 70% of those measured at 0.2 eV or more had the right sign. The works were compared with those of 62 pairs, mostly from liquid drops on ceramics or glass and then raised by 28% (the median by which the solid metals' calculated surface energies exceed their liquids' measured surface tensions), and were 0.76 J/m² too high on average, most of all on nitrides, SiC and diamond, and their differences were worse than predicting none (1.04 against 0.54 J/m²). The dipole is unchecked. Where two metals' barriers were calculated to differ by 0.65 eV or more, the measured difference was typically a third of that, so a ranking of metals is the calculation's, and may not hold in real contacts. The 25 electron barriers that were calculated at 0.6 eV or less, with 1.5 eV or more for holes, were 0.5 eV too low on average. About a fifth of the library was added after this comparison: most of its magnets, ordered alloys and semimetals, every crystal of over 24 atoms, and those with Pr, Nd or a noble gas. Eleven electron barriers with those metals, seven of them Cr's, were then 0.77 eV off, or 0.43 without Cr on BN, which was 2.2 eV too low. Three more were stopped unfinished.", "properties": {"electron barrier": {"bar": "missed, with an error in a change of substrate of 0.63 eV, against a bar of 0.40 and 1.31 for predicting no change", "least_change_taken_as_resolved": "0.65 eV"}, "hole barrier": {"bar": "missed, with an error in a change of substrate of 0.80 eV, against a bar of 0.40 and 1.71 for predicting no change", "least_change_taken_as_resolved": "0.8 eV"}}, "failed": {"a barrier's change between two metals on one substrate": "an error of 0.44 eV, against a bar of 0.40 and 0.38 for predicting no change", "work of separation": "an error in a change of 1.04 J/m², against a bar of 0.45 and 0.54 for predicting no change"}}, "known_limit": "Against measurements of liquid metals on crystals with a gap, this method's works of separation did worse than predicting no change. They are those of ideal, clean faces, and can be many times the measured ones, above all on diamond, SiC and nitrides.", "warnings": ["Nothing tests how far the two crystals would react in time, or whether this interface could be grown. Other faces, endings or oxygen contents can give very different values."], "caution": "Some of these results are doubtful; see the notes after them.", "substrate": {"formula": "CdS", "space_group": "P6_3mc", "lattice_lengths_A": [4.149, 4.149, 6.761], "face": "(10-10)", "cells_in_the_ending": 1, "outer_planes_before_relaxing": "CdS, CdS at 1.2 Å", "on_the_relaxed_bare_face": "each element's outermost atom lies at a depth of 0.0 Å for S and 0.8 Å for Cd", "hse06_gap_eV": 2.19, "r2scan_rvv10_gap_without_spin_orbit_coupling_eV": 1.59, "spin_orbit_coupling_included": true, "bare_ionisation_energy_eV": 6.74, "bare_electron_affinity_eV": 4.54}, "film": {"formula": "Ir", "space_group": "Fm-3m", "lattice_lengths_A": [3.833, 3.833, 3.833], "face": "(111)", "cells_in_the_ending": 1, "outer_planes_before_relaxing": "Ir, Ir at 2.2 Å", "note": "The lattice lengths are the unstrained crystal's, and the bare levels the strained film's.", "bare_work_function_eV": 5.65}, "fit": "9 cells of Ir(111) on 2 of CdS(10-10), with [10-1] along [1-21-3], in 56.1 Å² and 102 atoms; the film is strained by +2.1% and −4.0% in the plane and +0.5% along its normal", "values": {"electron_barrier_eV": 0.29, "hole_barrier_eV": 1.9, "work_of_separation_J_per_m2": 1.61, "shortest_distance_across_A": 2.38, "interface_dipole_eV": 0.81}, "standard_errors": {"electron_barrier_eV": 0.2, "hole_barrier_eV": 0.2, "interface_dipole_eV": 0.2}, "definitions": {"electron_barrier_eV": "The substrate's conduction edge less the Fermi level.", "hole_barrier_eV": "The Fermi level less the substrate's valence edge.", "work_of_separation_J_per_m2": "The energy to part the interface into two relaxed slabs, with the film still strained.", "shortest_distance_across_A": "The shortest distance between an atom of the substrate and one of the film.", "interface_dipole_eV": "How far joining raises the film's levels against the substrate's, from where a common vacuum level puts them.", "standard_errors": "Rough allowances for tied endings, a field in a slab, charge in r²SCAN's bands or a semimetal's gap on the k-mesh. They aren't statistical, and leave out the method's own error."}, "search": ["the learned potential PET-MAD, with D3's dispersion, relaxed 32 placings, and has a work of separation of 1.66 J/m² for this one", "CdS ends, before relaxing and in one cell of its face, in CdS, CdS at 1.2 Å"], "other_endings": [], "bonding": "shortest distance across 2.38 Å (Ir–S, the film's atom first); contacts within 1.17 times their covalent radii and 0.7 Å of both atoms' shortest: Ir–S 7.1 per nm² at 2.38–2.41 Å, Ir–Cd 10.7 per nm² at 2.76–2.88 Å", "structure": {"cell_A": [[4.149, 6.761, 0.0], [-4.149, 6.761, 0.0], [0.0, 0.0, 46.08]], "symbols": "Cd S Cd S Cd S Cd S Cd S Cd S Cd S Cd S Cd S Cd S Cd S Cd S Cd S Cd S Cd S Cd S Cd S Cd S Cd S Cd S Cd S Cd S Cd S Cd S Ir Ir Ir Ir Ir Ir Ir Ir Ir Ir Ir Ir Ir Ir Ir Ir Ir Ir Ir Ir Ir Ir Ir Ir Ir Ir Ir Ir Ir Ir Ir Ir Ir Ir Ir Ir Ir Ir Ir Ir Ir Ir Ir Ir Ir Ir Ir Ir Ir Ir Ir Ir Ir Ir", "substrate_atoms": 48, "positions_from_the_learned_potential_A": [[-2.07, 6.3, 7.45], [2.07, 4.02, 6.7], [0.0, 3.36, 7.94], [0.0, 0.77, 8.09], [0.0, 6.71, 10.51], [0.0, 10.94, 10.41], [2.07, 3.38, 11.63], [-2.07, 7.6, 11.63], [-2.07, 6.76, 14.03], [2.07, 4.22, 14.03], [0.0, 3.38, 15.23], [0.0, 0.84, 15.23], [-0.0, 6.76, 17.62], [-0.0, 10.98, 17.62], [2.07, 3.38, 18.82], [-2.07, 7.6, 18.82], [-2.07, 6.76, 21.22], [2.07, 4.22, 21.22], [-0.0, 3.35, 22.34], [-0.02, 0.81, 22.47], [0.09, 6.7, 24.84], [-0.09, 10.94, 24.72], [-2.08, 10.03, 26.01], [-2.08, 7.41, 25.92], [2.08, 6.3, 7.45], [-2.07, 4.02, 6.7], [0.0, 10.13, 7.94], [0.0, 7.54, 8.09], [0.0, 13.47, 10.51], [0.0, 4.18, 10.41], [-2.07, 3.38, 11.63], [2.07, 7.6, 11.63], [2.07, 6.76, 14.03], [-2.07, 4.22, 14.03], [0.0, 10.14, 15.23], [0.0, 7.6, 15.23], [-0.0, 0.0, 17.62], [-0.0, 4.22, 17.62], [-2.07, 3.38, 18.82], [2.07, 7.6, 18.82], [2.07, 6.76, 21.22], [-2.07, 4.22, 21.22], [0.0, 10.12, 22.35], [0.02, 7.58, 22.47], [4.03, 6.7, 24.86], [0.08, 4.18, 24.72], [-2.08, 4.11, 26.0], [2.05, 7.66, 26.49], [-3.47, 7.82, 39.38], [-3.47, 6.28, 37.2], [3.44, 7.0, 35.0], [-3.47, 7.73, 32.75], [-3.47, 6.22, 30.51], [3.46, 6.91, 28.27], [-2.09, 5.56, 39.38], [-2.09, 4.03, 37.2], [0.67, 11.51, 35.0], [-2.09, 5.48, 32.78], [-2.09, 3.95, 30.52], [0.63, 11.44, 28.39], [-0.71, 3.31, 39.38], [-0.71, 1.77, 37.2], [2.06, 9.26, 35.0], [-0.72, 3.23, 32.75], [-0.72, 1.69, 30.56], [2.06, 9.22, 28.26], [-2.09, 10.07, 39.38], [-2.09, 8.53, 37.2], [0.67, 2.5, 35.0], [-2.09, 9.98, 32.76], [-2.09, 8.45, 30.57], [0.68, 2.43, 28.42], [-0.71, 7.82, 39.38], [-0.71, 6.28, 37.2], [-2.09, 7.0, 35.0], [-0.71, 7.73, 32.75], [-0.72, 6.22, 30.51], [-2.09, 6.94, 28.23], [0.68, 5.56, 39.38], [0.68, 4.03, 37.2], [-0.71, 4.75, 35.0], [0.67, 5.48, 32.76], [0.67, 3.96, 30.59], [-0.67, 4.67, 28.39], [-0.71, 12.32, 39.38], [-0.71, 10.79, 37.2], [2.06, 4.75, 35.0], [-0.7, 12.24, 32.76], [-0.7, 10.72, 30.59], [2.06, 4.67, 28.43], [0.68, 10.07, 39.38], [0.68, 8.53, 37.2], [-0.71, 9.26, 35.0], [0.69, 9.99, 32.75], [0.69, 8.45, 30.56], [-0.71, 9.2, 28.42], [2.06, 7.82, 39.38], [2.06, 6.28, 37.2], [0.67, 7.0, 35.0], [2.06, 7.73, 32.78], [2.06, 6.22, 30.58], [0.66, 6.91, 28.28]], "relaxed_positions_A": [[-2.07, 6.3, 7.45], [2.07, 4.02, 6.7], [0.0, 3.36, 7.94], [0.0, 0.77, 8.09], [0.0, 6.71, 10.51], [0.0, 10.94, 10.41], [2.07, 3.38, 11.63], [-2.07, 7.6, 11.63], [-2.07, 6.76, 14.03], [2.07, 4.22, 14.03], [0.0, 3.38, 15.23], [0.0, 0.84, 15.23], [0.0, 6.76, 17.62], [0.0, 10.98, 17.62], [2.07, 3.38, 18.82], [-2.07, 7.6, 18.82], [-2.07, 6.76, 21.22], [2.07, 4.22, 21.22], [-0.0, 3.32, 22.33], [-0.02, 0.79, 22.48], [0.09, 6.68, 24.9], [-0.08, 10.94, 24.68], [-2.08, 10.06, 26.02], [-2.08, 7.44, 25.93], [2.08, 6.3, 7.45], [-2.07, 4.02, 6.7], [0.0, 10.13, 7.94], [0.0, 7.54, 8.09], [0.0, 13.47, 10.51], [0.0, 4.18, 10.41], [-2.07, 3.38, 11.63], [2.07, 7.6, 11.63], [2.07, 6.76, 14.03], [-2.07, 4.22, 14.03], [0.0, 10.14, 15.23], [0.0, 7.6, 15.23], [0.0, 0.0, 17.62], [0.0, 4.22, 17.62], [-2.07, 3.38, 18.82], [2.07, 7.6, 18.82], [2.07, 6.76, 21.22], [-2.07, 4.22, 21.22], [0.0, 10.08, 22.33], [0.02, 7.55, 22.48], [4.04, 6.69, 24.91], [0.06, 4.18, 24.68], [-2.08, 4.07, 26.02], [2.06, 7.67, 26.51], [-3.47, 7.85, 39.39], [-3.47, 6.31, 37.21], [3.45, 7.04, 35.01], [-3.47, 7.77, 32.77], [-3.47, 6.24, 30.52], [3.49, 6.93, 28.31], [-2.09, 5.59, 39.39], [-2.08, 4.06, 37.21], [0.68, 11.54, 35.01], [-2.09, 5.53, 32.79], [-2.09, 3.98, 30.53], [0.65, 11.47, 28.37], [-0.7, 3.34, 39.39], [-0.7, 1.8, 37.21], [2.06, 9.29, 35.01], [-0.71, 3.27, 32.77], [-0.71, 1.72, 30.56], [2.06, 9.23, 28.32], [-2.09, 10.1, 39.39], [-2.08, 8.57, 37.21], [0.68, 2.53, 35.01], [-2.09, 10.02, 32.79], [-2.09, 8.49, 30.56], [0.66, 2.47, 28.4], [-0.7, 7.85, 39.39], [-0.7, 6.31, 37.21], [-2.09, 7.04, 35.01], [-0.7, 7.77, 32.77], [-0.7, 6.24, 30.52], [-2.09, 6.98, 28.27], [0.68, 5.59, 39.39], [0.68, 4.06, 37.21], [-0.7, 4.78, 35.01], [0.68, 5.52, 32.78], [0.67, 3.98, 30.59], [-0.67, 4.71, 28.38], [-0.7, 12.35, 39.39], [-0.7, 10.82, 37.21], [2.06, 4.78, 35.01], [-0.7, 12.28, 32.78], [-0.7, 10.74, 30.59], [2.06, 4.69, 28.41], [0.68, 10.1, 39.39], [0.68, 8.57, 37.21], [-0.7, 9.29, 35.01], [0.69, 10.03, 32.77], [0.69, 8.48, 30.56], [-0.68, 9.23, 28.4], [2.06, 7.85, 39.39], [2.06, 6.31, 37.21], [0.68, 7.04, 35.01], [2.06, 7.77, 32.8], [2.06, 6.24, 30.57], [0.64, 6.93, 28.31]], "largest_force_eV_per_A": 0.058}, "notes_on_the_results": {"warnings": ["The Fermi level has reached r²SCAN's own conduction band, whose carriers hold it back, so the barriers are less sure. The edges are read just behind the relaxed atoms."]}, "run_times": ["structure search with the learned potential PET-MAD and D3 (102 atoms): 115 s on 16 vCPUs (Intel Xeon).", "r²SCAN+rVV10 potentials and edges of a bulk crystal in our DFT code (4 atoms): 5 s on 16 vCPUs (Intel Xeon).", "HSE06 band edges of a bulk crystal in our DFT code (4 atoms): 23 s on 16 vCPUs (Intel Xeon).", "r²SCAN+rVV10 relaxation of a slab in our DFT code, 3 runs (48 to 102 atoms): 21 to 344 s each on 16 vCPUs (AMD EPYC, Intel Xeon).", "r²SCAN+rVV10 single point of a slab in our DFT code (102 atoms): 440 s on 60 vCPUs (Intel Xeon).", "r²SCAN+rVV10 single point of a slab in our DFT code, 2 runs (48 to 54 atoms): 46 to 104 s each on 16 vCPUs (Intel Xeon)."]}